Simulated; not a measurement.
{"reaction": "ZrHCl3 + BH3 → ZrH2Cl2 + BH2Cl", "what": "Exchange of ligands in the gas: Cl on Zr changes places with H on the B of BH3.", "about": "One reaction of two uncharged molecules in the gas. The first is a precursor for atomic layer or chemical vapour deposition, a fragment of one or the product of its earlier exchanges, and the other a co-reactant, etchant, by-product or radical that it may meet. Such reactions run where doses overlap, and are only analogues of those on a surface. The reaction was listed by rule, so the same pair may react faster in another way, and its molecules may never have been made. Each is taken as a monomer, though some, such as BH3 and many of Al's, dimerise. Formulas show which atoms are joined, and no multiple bonds.", "method": {"program": "PySCF 2.15.1, in Gaussian basis sets with density fitting. Elements beyond Kr have scalar-relativistic core potentials, and lighter ones no relativity.", "search": "The learned potential OrbMol-v2 searched each molecule's shapes, conformers and spins. It sought the path from random guesses with the bonds half made, and by drawing the free molecules together, and followed each saddle down on both sides. Isomers of one complex are taken to interconvert freely.", "structures": "The lowest few forms of each molecule and the lowest path's saddles were relaxed in ωB97X-D3(BJ), in def2-TZVP with def2-SVP on C and H. So were that path's intermediates, and the reactants' complex and the deepest one where the potential binds them by over 34 kJ/mol, in one whole spin. That functional also gave the harmonic vibrations (by finite differences), the dipoles, the Mayer bond orders and the Hirshfeld charges, whose free atoms are spherical, spin-restricted Hartree–Fock ones.", "energies": "Single points on those structures in def2-TZVPD, with no counterpoise correction. ωB97M-V is the main method, and each molecule has the spin that is lowest in it. Open shells are unrestricted, and so is a singlet saddle, pair's complex or molecule with a partly filled d shell, where ωB97X-D3(BJ) finds that lower. Those states were tested for stability only in that functional, from which the others start. The d⁰ molecules of Cr, Ru and Os were tested too, unless a doubt says otherwise, but are taken as open shells only where all four functionals prefer that by 8 kJ/mol or more, since exact exchange favours it. Other singlet molecules are restricted and untested. r²SCAN has no exact exchange, and usually puts barriers too low. Spin–orbit coupling is left out, but for the levels of free O, OH and halogen atoms, which are from separate first-order PBE0 runs in our DFT code.", "CCSD(T)": "On restricted Hartree–Fock orbitals with a frozen core, in def2-TZVPP, plus MP2's change on going to def2-QZVPP. It isn't extrapolated to a complete basis. Transition metals' outer s and p shells, and the d shells of Ga to Br and In to I, are correlated in these valence bases with no counterpoise correction, which overbinds their saddles and complexes (by up to 26 kJ/mol, or 39%, in a few tests in MP2).", "thermal_terms": "Ideal gases at 1 bar, of rigid rotors with unscaled harmonic vibrations, each in one conformer. The entropy of modes under about 100 cm⁻¹ is damped by Grimme's formula. All the methods share these terms.", "rates": "Transition-state theory from the free reactants over each saddle, with Eckart's tunnelling. That is in series with their meeting, as hard spheres 5 Å across, and with the products' parting, by detailed balance with such a meeting (or for a single product, with its falling apart at kT/h). They're forward rates, in the limit of high pressure, with any complex in a steady state. An error of 10 kJ/mol changes one eightfold at 300 °C. The shared entropies' error can be tenfold too, and isn't in the spread."}, "known_errors": ["Against measurements on small molecules, ωB97M-V missed three of our five marks. Its reaction enthalpies are off by 7 kJ/mol on average (8%) in 27 cases with no transition metal, which passed, and by 20 (24%) in 14 with one, which missed. Its 16 rates of abstraction are off threefold on average, which passed. Its 12 other rates are off twentyfold, and their changes between like cases by 106%, which missed. The worst are its only two of transition metals: Ti(NMe2)4 with NH3 is ten million times too slow, for no known reason, and Fe(CO)4 with H2, which changes spin, 20,000 times too fast. Its 20 activation energies are off by 7 kJ/mol (42%), which missed. In that order CCSD(T), which lacks that Ti case, is off by 6%, 16%, elevenfold, eightfold and 21%. Four more cases have no calculated rate. Nearly all the rates are of silanes and germanes, and none is of Mo, W, Ru, Rh or Ir, nor of an exchange between centres, a silylation, an addition to an oxo or a transfer of O.", "In 47 random cases with a rate, most of them small, a separate search from other random starts gave one over ten times higher in 1 (2%), by 300,000 times, and over ten times lower in 2.", "DFT refines only the potential's lowest saddle for a stage, unless that fails. "], "molecules": {"ZrHCl3": {"spin": "singlet", "reacting_bonds": ["Zr–Cl 2.31 Å, order 1.11"], "charges_e": ["Zr +0.64"], "dipole_D": 0.07, "symmetry_number": 3}, "BH3": {"spin": "singlet", "reacting_bonds": ["B–H 1.20 Å, order 0.98"], "charges_e": ["B +0.18"], "dipole_D": 0.0, "symmetry_number": 6}, "ZrH2Cl2": {"spin": "singlet", "reacting_bonds": ["Zr–H 1.83 Å, order 0.97"], "charges_e": ["Zr +0.67"], "dipole_D": 0.38, "symmetry_number": 2}, "BH2Cl": {"spin": "singlet", "reacting_bonds": ["B–Cl 1.74 Å, order 1.32"], "charges_e": ["B +0.17"], "dipole_D": 0.64, "symmetry_number": 2}}, "reaction_enthalpy_at_298_K_kJ_mol": {"ωB97M-V": 109.4, "PW6B95-D3(BJ)": 111.7, "PBE0-D3(BJ)": 110.4, "r²SCAN-D4": 115.7, "CCSD(T)": 118.4, "range": "9.0 kJ/mol, 8% of their mean size", "signs": "agree"}, "of_which_zero_point_kJ_mol": -1.7, "reaction_entropy_at_298_K_J_mol_K": 18.3, "ωB97M-V_reaction_free_energy_at_1_bar_kJ_mol": {"100 °C": 102.2, "200 °C": 100.0, "300 °C": 97.7, "400 °C": 95.3}, "paths": [{"whole_spin": "singlet", "tries": 64, "path": "The lowest found. A lower one may exist.", "stages": [{"no_barrier": "On the potential the free reactants can fall together into an intermediate with both the old and the new bonds with no barrier. ωB97X-D3(BJ) single points at 23 places on that approach, from +1 to -108 kJ/mol over those molecules in their lowest spins, show none over 4 kJ/mol, though one between two of them wouldn't show, and that functional and basis tend to bind more than ωB97M-V does."}, {"no_barrier": "On the potential the free products can fall together into an intermediate with both the old and the new bonds with no barrier. ωB97X-D3(BJ) single points at 28 places on that approach, from +0 to -229 kJ/mol over those molecules in their lowest spins, show none over 4 kJ/mol, though one between two of them wouldn't show, and that functional and basis tend to bind more than ωB97M-V does."}], "lowest_complexes_found": [{"what": "the reactants' complex", "enthalpy_over_the_free_reactants_at_298_K_kJ_mol": {"ωB97M-V": -206.4, "PW6B95-D3(BJ)": -221.5, "PBE0-D3(BJ)": -228.0, "r²SCAN-D4": -226.2, "range": "21.6 kJ/mol, 10% of their mean size", "signs": "agree"}, "entropy_at_298_K_J_mol_K": -151.6, "parting": ["Zr–Cl 2.32 Å, order 1.14", "B–H 1.25 Å, order 0.70"], "forming": ["Zr–H 2.11 Å, order 0.26", "B–Cl 3.76 Å, order 0.00"], "other_bonds_between_the_two": ["Zr–B 2.28 Å, order 0.59", "Zr–H 2.11 Å, order 0.26", "H–B 1.25 Å, order 0.70"], "charge_on_the_first_reactants_atoms_e": 0.13}, {"what": "an intermediate with both the old and the new bonds", "enthalpy_over_the_free_reactants_at_298_K_kJ_mol": {"ωB97M-V": -86.2, "PW6B95-D3(BJ)": -96.7, "PBE0-D3(BJ)": -101.3, "r²SCAN-D4": -94.5, "range": "15.1 kJ/mol, 16% of their mean size", "signs": "agree"}, "entropy_at_298_K_J_mol_K": -148.8, "parting": ["Zr–Cl 2.53 Å, order 0.56", "B–H 1.24 Å, order 0.76"], "forming": ["Zr–H 2.17 Å, order 0.20", "B–Cl 1.95 Å, order 0.76"], "other_bonds_between_the_two": ["Zr–B 2.41 Å, order 0.36", "Zr–H 2.17 Å, order 0.20"], "charge_on_the_first_reactants_atoms_e": 0.1}]}], "rates": {"no_saddle": "The methods enter only by the reaction's free energy, so their agreement says nothing of the rate's error.", "°C": [100, 200, 300, 400], "log10_rate_constant_cm3_per_molecule_and_s": {"ωB97M-V": [-23.8, -20.4, -18.3, -16.7], "PW6B95-D3(BJ)": [-24.1, -20.7, -18.5, -16.9], "PBE0-D3(BJ)": [-23.9, -20.5, -18.3, -16.8], "r²SCAN-D4": [-24.6, -21.1, -18.8, -17.2], "CCSD(T)": [-25.0, -21.4, -19.1, -17.4], "range": [1.2, 1.0, 0.8, 0.7]}, "ωB97M-V_log10_chance_per_collision": [-14.5, -11.3, -9.1, -7.6], "ωB97M-V_limited_at_300_°C_by": "the products' parting, so this is only a ceiling, and the need to line up can make the real rate far lower"}, "doubts": ["Some of these results are doubtful; see the notes after them."], "notes_on_the_results": {"doubts": ["At 100 °C and 1 bar a complex's free energy in ωB97M-V is 150 kJ/mol under both the free reactants' and the products'. So once collisions have cooled it the pair can be held there, and the products may come far more slowly than this rate, which counts only free reactants."]}, "run_times": ["search over shapes, conformers and spins, with the learned potential OrbMol-v2, 4 runs (4 to 5 atoms): 12 to 18 s each on 4 vCPUs (AMD EPYC, Intel Xeon).", "ωB97X-D3(BJ) relaxations and vibrations, and single points in four functionals, in PySCF (5 atoms): 91 s on 8 vCPUs (AMD EPYC).", "ωB97X-D3(BJ) relaxations and vibrations, and single points in four functionals, in PySCF, 3 runs (4 to 5 atoms): 14 to 141 s each on 4 vCPUs (AMD EPYC, Intel Xeon).", "search for a reaction's path, with the learned potential OrbMol-v2 (9 atoms): 178 s on 16 vCPUs (AMD EPYC).", "ωB97X-D3(BJ) single points along a path, in PySCF, 2 runs (9 atoms): 139 to 272 s each on 8 vCPUs (AMD EPYC).", "ωB97X-D3(BJ) relaxation of a complex, its vibrations, and single points in four functionals, in PySCF, 2 runs (9 atoms): 349 to 430 s each on 8 vCPUs (AMD EPYC).", "CCSD(T) in a triple-zeta basis, and MP2 in that and a quadruple-zeta one, in PySCF (5 atoms): 118 s on 8 vCPUs (AMD EPYC).", "CCSD(T) in a triple-zeta basis, and MP2 in that and a quadruple-zeta one, in PySCF, 3 runs (4 to 5 atoms): 5 to 176 s each on 4 vCPUs (AMD EPYC, Intel Xeon)."]}